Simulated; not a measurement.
{"property": "ideal shear strength", "host": "Ge", "host_structure": "diamond-cubic", "load": "shear on (1 1 1) along [1 1 -2]", "guest": "Sn on 1 of 16 Ge sites", "cell": "Ge15Sn", "series": ["The ideal strength of diamond-cubic Ge in shear on (1 1 1) along [1 1 -2], with a guest on 1 of 16 Ge sites", "The ideal strength of diamond-cubic Ge in shear on (1 1 1) along [1 1 -2], by its share of Sn on Ge sites"], "definition": "The crystal's (1 1 1) planes, whose normal is z, are sheared evenly towards [1 1 -2], which is x, with its atoms and the other five stresses relaxed. The guests form an ordered, neutral superlattice, whether or not so much would dissolve. Its planes of guests can set the peak, so a random solution's strength may be quite different. The ideal strength is the first peak of the true stress against the engineering strain, along a path that keeps the cell's periodicity and the symmetry that the load leaves. It is an upper bound for a crystal with no defects, and real ones usually fail far below it.", "method": "r²SCAN, PBEsol and RPBE each relaxed the crystal and followed its own path, in VASP 6.6.1 (a patched build), in a cell of 16 atoms with 216 k-points and Gaussian smearing of 0.1 eV. All values are from plane waves to 600 eV and the PAW datasets Ge_d_GW and Sn_d_GW. Stresses were corrected for the basis's Pulay stress. An optimiser of ours relaxed whatever the load's symmetry leaves free, until what was left should change the stress by about 1% or 0.02 GPa, though a point, even the peak, can be some 6% high where the crystal is about to give way. The highest point was then nudged, within that symmetry, and relaxed again more tightly. A fall of under 2% or 0.1 GPa isn't counted as a peak. The peak is the highest calculated point, so its strain can be off by half a step, and its stress can be about 2% low. HSE06 is a single point at r²SCAN's peak, on 8 k-points. Its stress is the slope of its energy along that path, with r²SCAN's change to the finer mesh added, so it only estimates its own peak. The runs had no spin, and at the highest stress a start from parallel moments found no lower state. With no load, the cell was also relaxed from a shake, which found nothing over 0.015 eV lower. It was then relaxed with each unlike bond of the guest pulled open by 1 Å, which found nothing over 0.01 eV lower. The pure host's path, on its own usual k-mesh, was tested near its highest stress, and further back if it was unstable there. The test took the phonons by finite displacements (Phonopy), at the 16 wavevectors of a supercell of 32 atoms with 64 k-points, and long waves in every direction from the elastic constants under that stress. It misses instabilities at other wavevectors, and any that has healed by that strain. Wavevectors are in the conventional cell's reciprocal vectors. Gaps are those on the k-mesh. There is no spin–orbit coupling, zero-point motion or temperature.", "known_errors": "Values of this sort haven't been checked against measurements. In a sample of cases, a finer k-mesh with less smearing moved most peaks by under 1%, but several metals' by up to 7%. Where a curve pauses, the mesh can also decide whether that pause counts as the first peak, and so change the value severalfold. Single points in a second code, our DFT code, on the same structures gave most peak stresses within 2%, and all over 1 GPa within 6%. Where PBEsol's peak was estimated in the same way as HSE06's, as a test, it missed that functional's own by 1% at the median, but by over 10% in a few cases. With free carriers the first slope is less certain than the peak. On the finer mesh with less smearing it rose by 6% with B in Si, though it didn't move with Si in AlN.", "doubts": ["Some of these results are doubtful; see the notes after them."], "peak_stress_GPa": {"r2SCAN": 5.64, "PBEsol": 4.24, "RPBE": 4.45, "HSE06": 6.36}, "agreement": "The methods span 2.12 GPa, or 41% of their mean size.", "strain_at_the_peak_percent": {"r2SCAN": 28.0, "PBEsol": 24.5, "RPBE": 22.8}, "how_the_path_ends": {"r2SCAN, PBEsol and RPBE": "The stress passes through a smooth peak."}, "earlier_instability": "Whether a distortion that the path forbids sets in earlier wasn't tested. In r²SCAN, in the pure host, no tested phonon or long wave is clearly unstable at a strain of 24.5%, where the stress is 98% of its highest.", "pure_host_peak_stress_on_the_same_k_points_GPa": {"r2SCAN": 6.19, "PBEsol": 4.73, "RPBE": 4.94}, "change_from_the_pure_host_percent": {"r2SCAN": -8.8, "PBEsol": -10.4, "RPBE": -10.0}, "agreement_on_the_change": "The methods agree on the sign. They span 1.6 percentage points, or 16% of their mean size.", "unstrained_crystal": {"space_group": "F-43m (216)", "conventional_cell_to_which_the_indices_refer_as_a_mean_over_the_supercell": {"r2SCAN": {"a_ang": 5.742}, "PBEsol": {"a_ang": 5.734}, "RPBE": {"a_ang": 5.88}}, "volume_that_the_guest_adds_good_to_about_1_r2SCAN_ang3": 11.6, "structure_r2SCAN": {"cell_ang": [[-2.343, 4.059, 6.628], [-2.343, -4.059, 6.628], [4.687, 0.0, 6.628]], "atoms_ang": ["Ge 0.000 0.000 2.573", "Ge 2.340 0.000 3.317", "Ge 2.261 0.000 5.770", "Ge -1.170 -2.026 3.317", "Ge -1.130 -1.958 5.770", "Ge 1.170 -2.026 6.625", "Ge 1.170 -2.027 9.115", "Ge -1.170 2.026 3.317", "Ge -1.130 1.958 5.770", "Ge 1.170 2.026 6.625", "Ge 1.170 2.027 9.115", "Ge -2.340 0.000 6.625", "Ge -2.340 0.000 9.115", "Ge 0.000 0.000 9.942", "Ge 0.000 0.000 12.425", "Sn 0.000 0.000 0.000"]}}, "path_r2SCAN": {"columns": ["strain_percent", "stress_GPa", "energy_meV_per_atom", "volume_change_percent", "strain_along_z_percent", "the_Ge–Sn_bond_that_stretches_most_ang", "gap_eV"], "rows": ["0.0 | 0.0 | 0.0 | 0.0 | 0.0 | 2.573 | 0.0", "1.4 | 0.58 | 0.6 | 0.1 | 0.0 | 2.575 | 0.08", "3.5 | 1.44 | 3.8 | 0.1 | 0.1 | 2.581 | 0.15", "7.0 | 2.7 | 14.7 | 0.1 | 0.2 | 2.589 | 0.0", "10.5 | 3.73 | 31.6 | 0.0 | 0.3 | 2.598 | 0.0", "14.0 | 4.51 | 53.3 | 0.0 | 0.4 | 2.607 | 0.0", "17.5 | 5.12 | 78.9 | -0.3 | 0.4 | 2.616 | 0.0", "21.0 | 5.5 | 107.4 | -0.7 | 0.4 | 2.627 | 0.0", "24.5 | 5.59 | 136.9 | -1.1 | 0.4 | 2.64 | 0.0", "28.0 | 5.64 | 167.0 | -1.8 | 0.2 | 2.654 | 0.0", "31.5 | 5.64 | 196.8 | -2.2 | 0.2 | 2.673 | 0.0", "35.0 | 5.57 | 227.2 | -3.0 | -0.2 | 2.683 | 0.0", "38.5 | 5.35 | 256.3 | -3.8 | -0.4 | 2.706 | 0.0"]}, "path_PBEsol_strain_percent_and_stress_GPa": "0.0 0.0; 1.4 0.5; 3.5 1.22; 7.0 2.28; 10.5 3.12; 14.0 3.72; 17.5 4.14; 21.0 4.23; 24.5 4.24; 28.0 4.16; 31.5 4.05", "path_RPBE_strain_percent_and_stress_GPa": "0.0 0.0; 1.4 0.46; 3.5 1.11; 7.0 2.12; 10.5 3.0; 14.0 3.72; 17.5 4.23; 21.0 4.44; 22.8 4.45; 24.5 4.44; 28.0 4.41; 31.5 4.43; 35.0 4.27", "at_the_highest_stress_r2SCAN": {"space_group": "Cm (8)", "stresses_xx_yy_zz_yz_xz_xy_GPa_tension_positive": [0.0, -0.02, 0.01, 0.0, 5.64, 0.0], "bonds_in_the_cell_with_their_lengths_unstrained_and_here_ang": ["2 Ge–Sn: 2.57 to 2.65", "4 Ge–Ge: 2.45 to 2.52", "1 Ge–Ge: 2.49 to 2.56", "1 Ge–Ge: 2.48 to 2.54", "3 Ge–Ge: 2.49 to 2.55", "1 Ge–Ge: 2.48 to 2.53", "2 Ge–Ge: 2.49 to 2.54", "3 more sets", "6 Ge–Ge: 2.49 to 2.47", "2 Ge–Ge: 2.48 to 2.46", "2 Ge–Ge: 2.45 to 2.43"], "structure": {"cell_ang": [[-0.374, 4.175, 6.644], [-0.374, -4.175, 6.644], [6.318, 0.0, 6.644]], "atoms_ang": ["Ge 0.794 0.000 2.569", "Ge 3.164 0.000 3.313", "Ge 3.776 0.000 5.716", "Ge -0.217 -2.085 3.366", "Ge 0.571 -2.007 5.759", "Ge 2.921 -2.086 6.674", "Ge 3.729 -2.064 9.084", "Ge -0.217 2.085 3.366", "Ge 0.571 2.007 5.759", "Ge 2.921 2.086 6.674", "Ge 3.729 2.064 9.084", "Ge -0.433 0.000 6.697", "Ge 0.371 0.000 9.120", "Ge 2.748 0.000 10.003", "Ge 3.502 0.000 12.417", "Sn -0.081 0.000 0.065"]}}, "gaps_there_on_HSE06's_mesh_eV": {"HSE06": 0.0, "r2SCAN": 0.0}, "notes_on_the_results": {"doubts": ["HSE06's estimate is rough, since on its coarser k-mesh the same estimate of r²SCAN's own stress is 23% off."]}, "run_times": ["r²SCAN relaxation of the crystal, in VASP, 2 runs (2 atoms): 35 to 154 s each on 16 vCPUs (AMD EPYC).", "r²SCAN relaxations of the crystal with its guest, in VASP (16 atoms): 3,746 s on 32 vCPUs (Intel Xeon).", "r²SCAN relaxation of the crystal, in VASP (16 atoms): 3,526 s on 32 vCPUs (AMD EPYC).", "r²SCAN relaxations along the path, in VASP, 12 runs (16 atoms): 1,541 to 6,704 s each on 32 vCPUs (AMD EPYC, Intel Xeon).", "r²SCAN relaxations along the path, in VASP, 7 runs (2 atoms): 726 to 1,581 s each on 16 vCPUs (AMD EPYC, Intel Xeon).", "r²SCAN phonons and stiffness of the unstrained crystal, in VASP (32 atoms): 3,230 s on 32 vCPUs (AMD EPYC).", "r²SCAN phonons and stiffness of the strained crystal, in VASP (32 atoms): 5,854 s on 32 vCPUs (Intel Xeon).", "r²SCAN single point at the peak, and a trial of moments, in VASP (16 atoms): 1,197 s on 32 vCPUs (AMD EPYC).", "HSE06 single point at the peak, in VASP (16 atoms): 6,680 s on 32 vCPUs (AMD EPYC).", "r²SCAN single point at the peak, in VASP (16 atoms): 182 s on 32 vCPUs (AMD EPYC).", "PBEsol relaxation of the crystal, in VASP (16 atoms): 548 s on 32 vCPUs (AMD EPYC).", "PBEsol relaxations along the path, in VASP, 7 runs (16 atoms): 1,456 to 3,175 s each on 32 vCPUs (AMD EPYC, Intel Xeon).", "PBEsol relaxation of the crystal, in VASP (2 atoms): 47 s on 16 vCPUs (AMD EPYC).", "PBEsol relaxations along the path, in VASP (2 atoms): 526 s on 16 vCPUs (AMD EPYC).", "RPBE relaxation of the crystal, in VASP (16 atoms): 396 s on 32 vCPUs (AMD EPYC).", "RPBE relaxations along the path, in VASP, 10 runs (16 atoms): 1,683 to 3,781 s each on 32 vCPUs (AMD EPYC, Intel Xeon).", "RPBE relaxation of the crystal, in VASP (2 atoms): 286 s on 16 vCPUs (AMD EPYC).", "RPBE relaxations along the path, in VASP (2 atoms): 551 s on 16 vCPUs (AMD EPYC)."]}